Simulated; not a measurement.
{"formula": "Fr2S2", "space_group": "Immm", "property": "band gap", "method": {"name": "HSE06, without phonons or spin–orbit coupling, but for the values that name the coupling", "program": "dft", "known_error": "In our tests on 150 semiconductors to which it gave 1 to 4 eV, HSE06 missed the measured gap by 0.3 eV on average, and was up to about 1 eV too narrow in ionic ones."}, "notes": ["HSE06's band edges were sought on its k-mesh, at points where the ground state's bands lie at or near their edges, and where its own levels pointed to a narrower gap. So a place that symmetry doesn't fix is usually taken from those bands, and is only rough.", "The change that spin–orbit coupling makes to the gap is from HSE06 made self-consistent with it.", "Coordinates of k are in the reciprocal axes of the conventional cell.", "The remaining notes are on the crystal's structure and ground state.", "Nearly all the compounds of Fr from which the hull is built are copies of like elements' compounds, so a missing competing phase is likelier than usual."], "caution": "The crystal's structure or ground state is in some doubt; see the notes after the results.", "values": {"band_gap_eV": 2.31, "gap_type": "indirect", "valence_top_at": "Γ", "conduction_bottom_at": "near k = (0, 0.34, 0)", "least_direct_gap_eV": 2.52, "least_direct_gap_at": "near k = (0, 0.2, 0)", "band_gap_with_spin_orbit_eV": 2.31, "least_direct_gap_with_spin_orbit_eV": 2.52}, "structure": {"cell": {"a": 5.124, "b": 7.603, "c": 8.94}, "sites": [["Fr", "4i", 0, 0, 0.2556], ["S", "4g", 0, 0.361, 0]], "relaxed_in": "r²SCAN+rVV10", "starting_structure": "a guess, made by putting other elements into another crystal's structure, with its cell estimated from like compounds, by learned potentials and a fit to DFT's volumes"}, "ground_state": {"method": "r²SCAN+rVV10", "program": "dft", "energy_above_hull_meV_per_atom": 9, "band_gap_eV": 1.59, "band_gap_with_spin_orbit_eV": 1.59, "magnetic_order": "none"}, "notes_on_the_results": {"notes": ["At their nearest, the two edges' k-points lie 0.28 Å⁻¹ apart.", "The remaining notes are on the crystal's structure and ground state.", "The crystal lies 9 meV per atom above another structure of this formula, one built by analogy with a form of NaS, in space group P6_3/mmc."]}, "run_times": {"this_property": ["HSE06 single point with band energies, 2 runs (4 atoms): 6 s (32 k-points, bands at 2 k-points) and 9 s (75 k-points, bands at 5 k-points) on 16 vCPUs (AMD EPYC).", "HSE06+SOC single point with band energies (4 atoms, 32 k-points, bands at 2 k-points): 3.2 min on 32 vCPUs (Intel Xeon).", "Together these used 1.8 vCPU-hours."]}}